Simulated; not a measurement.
{"material": "I4₁/amd Mo₂N(100) on I4/mmm Pr₂O₂Te(102)", "family": "metals on semiconductors and insulators", "design": {"substrate": "Pr2O2Te", "film": "Mo2N", "fit": 1}, "method": "One abrupt interface between two stoichiometric slabs in vacuum, at 0 K, with the film strained to the substrate. Indices are on the axes of each space group's standard setting. Each crystal was relaxed beforehand in r²SCAN+rVV10 in VASP. The learned potential PET-MAD ranked its faces and endings, and with D3 chose the arrangement, and but for magnetic metals and some other magnets set the film's thinning and inner displacements and each slab's far face, which DFT holds as they are. r²SCAN+rVV10 in our DFT code (PAW, 480 eV, dipole correction) relaxed up to 6 Å on each side of the interface, and the same atoms of each slab alone, for up to three pairs of endings. The values are those of the pair with the highest work of separation less the cost of its two cuts, which is the potential's less what the bare slabs gain in DFT. Band edges are those of the unstrained bulk crystals in HSE06, plus any spin–orbit shift from r²SCAN in VASP, lined up by the atoms' potentials in each slab's middle, and followed to the interface along any field there.", "check_against_measurements": {"summary": "The barriers were compared with published measurements on 249 pairs, whatever face was measured and with a pair's two barriers related by its measured gap, and were 0.45 eV off for electrons and 0.53 for holes (root mean square), with the largest misses on wide gaps. Their differences between two substrates under one metal beat predicting none, though for electrons only narrowly without the gaps of over 5 eV, but those between two metals on one substrate didn't: they were 0.44 eV off against 0.38, though 70% of those measured at 0.2 eV or more had the right sign. The works were compared with those of 62 pairs, mostly from liquid drops on ceramics or glass and then raised by 28% (the median by which the solid metals' calculated surface energies exceed their liquids' measured surface tensions), and were 0.76 J/m² too high on average, most of all on nitrides, SiC and diamond, and their differences were worse than predicting none (1.04 against 0.54 J/m²). The dipole is unchecked. Where two metals' barriers were calculated to differ by 0.65 eV or more, the measured difference was typically a third of that, so a ranking of metals is the calculation's, and may not hold in real contacts. The 25 electron barriers that were calculated at 0.6 eV or less, with 1.5 eV or more for holes, were 0.5 eV too low on average. About a fifth of the library was added after this comparison: most of its magnets, ordered alloys and semimetals, every crystal of over 24 atoms, and those with Pr, Nd or a noble gas. Eleven electron barriers with those metals, seven of them Cr's, were then 0.77 eV off, or 0.43 without Cr on BN, which was 2.2 eV too low. Three more were stopped unfinished.", "properties": {"electron barrier": {"bar": "missed, with an error in a change of substrate of 0.63 eV, against a bar of 0.40 and 1.31 for predicting no change", "least_change_taken_as_resolved": "0.65 eV"}, "hole barrier": {"bar": "missed, with an error in a change of substrate of 0.80 eV, against a bar of 0.40 and 1.71 for predicting no change", "least_change_taken_as_resolved": "0.8 eV"}}, "failed": {"a barrier's change between two metals on one substrate": "an error of 0.44 eV, against a bar of 0.40 and 0.38 for predicting no change", "work of separation": "an error in a change of 1.04 J/m², against a bar of 0.45 and 0.54 for predicting no change"}}, "known_limit": "Against measurements of liquid metals on crystals with a gap, this method's works of separation did worse than predicting no change. They are those of ideal, clean faces, and can be many times the measured ones, above all on diamond, SiC and nitrides.", "warnings": ["The 4f electrons of Pr are held in the core, as for a trivalent atom, by pslibrary's PAW files with an added f projector that was set by agreement with VASP.", "In real Pr₂O₂Te, 4f levels can lie inside this gap, which may then be narrower, and neither code has them.", "Nothing tests how far the two crystals would react in time, or whether this interface could be grown. Other faces, endings or oxygen contents can give very different values."], "caution": "Some of these results are doubtful; see the notes after them.", "substrate": {"formula": "Pr2O2Te", "space_group": "I4/mmm", "lattice_lengths_A": [4.078, 4.078, 12.969], "face": "(102)", "cells_in_the_ending": 1, "outer_planes_before_relaxing": "Pr, O₂Te at 0.6 Å, Pr at 1.3 Å, Pr at 1.7 Å", "on_the_relaxed_bare_face": "each element's outermost atom lies at a depth of 0.0 Å for Pr, 0.3 Å for O and 0.5 Å for Te", "hse06_gap_eV": 2.25, "r2scan_rvv10_gap_without_spin_orbit_coupling_eV": 2.06, "spin_orbit_coupling_included": true, "bare_ionisation_energy_eV": 3.84, "bare_electron_affinity_eV": 1.59}, "film": {"formula": "Mo2N", "space_group": "I4_1/amd", "lattice_lengths_A": [4.255, 4.255, 7.913], "face": "(100)", "cells_in_the_ending": 1, "outer_planes_before_relaxing": "Mo₄N₂, Mo₄N₂ at 2.1 Å", "on_the_relaxed_bare_face": "each element's outermost atom lies at a depth of 0.0 Å for N and 0.3 Å for Mo", "note": "The lattice lengths are the unstrained crystal's, and the bare levels the strained film's.", "bare_work_function_eV": 4.18}, "fit": "2 cells of Mo₂N(100) on 1 of Pr₂O₂Te(102), with [010] along [010], in 62.5 Å² and 127 atoms; the film is strained by −3.2% and −4.2% in the plane and +2.6% along its normal", "values": {"electron_barrier_eV": 0.9, "hole_barrier_eV": 1.35, "work_of_separation_J_per_m2": 1.33, "shortest_distance_across_A": 1.94, "interface_dipole_eV": 1.69}, "standard_errors": {}, "definitions": {"electron_barrier_eV": "The substrate's conduction edge less the Fermi level.", "hole_barrier_eV": "The Fermi level less the substrate's valence edge.", "work_of_separation_J_per_m2": "The energy to part the interface into two relaxed slabs, with the film still strained.", "shortest_distance_across_A": "The shortest distance between an atom of the substrate and one of the film.", "interface_dipole_eV": "How far joining raises the film's levels against the substrate's, from where a common vacuum level puts them."}, "search": ["the learned potential PET-MAD, with D3's dispersion, relaxed 32 placings, and has a work of separation of 1.09 J/m² for this one", "Pr₂O₂Te ends, before relaxing and in one cell of its face, in Pr, O₂Te at 0.6 Å, Pr at 1.3 Å, Pr at 1.7 Å", "Mo₂N ends, before relaxing and in one cell of its face, in Mo₄N₂, Mo₄N₂ at 2.1 Å", "the potential has no spin, and was given La in place of Pr"], "other_endings": [], "bonding": "shortest distance across 1.94 Å (Mo–O, the film's atom first); contacts within 1.17 times their covalent radii and 0.7 Å of both atoms' shortest: Mo–O 3.2 per nm² at 1.94–1.97 Å, N–Pr 1.6 per nm² at 2.77 Å, Mo–Pr 6.4 per nm² at 2.82–4.06 Å, Mo–Te 1.6 per nm² at 3.05 Å", "structure": {"cell_A": [[4.078, 0.0, 0.0], [0.0, 15.321, 0.0], [0.0, 0.0, 44.8]], "symbols": "Pr O O Te Pr Pr O O Te Pr Pr O O Te Pr Pr O O Te Pr Pr O O Te Pr Pr O O Te Pr Pr O O Te Pr Pr O O Te Pr Pr O O Te Pr Pr O O Te Pr Pr O O Te Pr Mo Mo Mo Mo N N Mo Mo Mo Mo N N Mo Mo Mo Mo N N Mo Mo Mo Mo N N Mo Mo Mo Mo N N Mo Mo Mo Mo N N Mo Mo Mo Mo N N Mo Mo Mo Mo N N Mo Mo Mo Mo N N Mo Mo Mo Mo N N Mo Mo Mo Mo N N Mo Mo Mo Mo N N", "substrate_atoms": 55, "positions_from_the_learned_potential_A": [[2.04, 13.37, 6.55], [0.0, 6.89, 7.11], [4.08, 14.32, 6.93], [4.08, 10.72, 7.0], [2.04, 7.88, 7.64], [4.08, 4.81, 8.23], [2.04, 13.55, 8.77], [2.04, 5.85, 8.8], [2.03, 2.08, 8.74], [4.08, 14.63, 9.32], [2.04, 11.44, 9.9], [0.0, 4.84, 10.54], [4.08, 12.51, 10.51], [4.08, 8.65, 10.49], [2.04, 5.85, 11.2], [4.08, 2.71, 11.61], [2.04, 11.43, 12.26], [2.04, 3.77, 12.26], [2.04, 15.26, 12.26], [0.0, 12.43, 12.89], [2.04, 9.34, 13.36], [4.08, 2.68, 13.99], [4.08, 10.34, 13.99], [4.08, 6.51, 13.99], [2.04, 3.68, 14.62], [4.08, 0.6, 15.09], [2.04, 9.26, 15.71], [2.04, 1.6, 15.71], [2.04, 13.09, 15.71], [0.0, 10.26, 16.34], [2.04, 7.17, 16.81], [4.08, 0.51, 17.44], [4.08, 8.17, 17.44], [4.08, 4.34, 17.44], [2.04, 1.51, 18.07], [4.08, 13.75, 18.54], [2.04, 7.09, 19.17], [2.04, 14.75, 19.17], [2.04, 10.92, 19.17], [4.08, 8.13, 19.82], [2.04, 5.04, 20.32], [0.0, 13.63, 20.9], [4.08, 6.06, 21.0], [4.08, 2.24, 20.97], [2.04, 14.71, 21.47], [0.0, 11.47, 21.94], [2.04, 5.06, 22.77], [2.04, 12.5, 22.54], [2.04, 8.81, 22.78], [0.0, 6.15, 23.36], [2.04, 2.94, 23.77], [0.0, 11.78, 24.94], [0.0, 3.92, 24.48], [0.0, 0.19, 24.18], [2.04, 12.98, 24.75], [4.08, 13.11, 37.9], [2.04, 3.5, 37.9], [2.04, 15.17, 37.75], [4.08, 1.43, 37.75], [2.04, 13.23, 38.25], [4.08, 3.37, 38.25], [2.04, 1.84, 35.75], [4.08, 14.77, 35.75], [4.08, 11.28, 35.88], [2.04, 12.99, 35.88], [4.08, 1.53, 35.72], [2.04, 15.07, 35.72], [4.08, 13.25, 33.57], [2.04, 3.36, 33.57], [2.04, 15.12, 33.57], [4.08, 1.49, 33.57], [2.04, 13.05, 33.72], [4.07, 3.55, 33.72], [2.04, 1.78, 31.5], [4.08, 14.85, 31.5], [4.08, 11.27, 31.46], [2.04, 12.98, 31.52], [4.08, 1.57, 31.38], [2.04, 15.05, 31.36], [0.0, 13.32, 29.32], [2.04, 3.32, 29.41], [2.04, 15.16, 29.2], [4.08, 1.54, 29.22], [2.04, 13.04, 29.44], [4.08, 3.58, 29.41], [2.04, 1.87, 27.23], [0.0, 15.15, 27.14], [4.08, 11.51, 26.88], [2.04, 13.04, 27.47], [4.07, 1.98, 27.04], [2.04, 15.04, 26.97], [4.08, 5.45, 37.9], [2.04, 11.16, 37.9], [2.04, 7.51, 37.75], [4.08, 9.09, 37.75], [2.04, 5.57, 38.25], [4.08, 11.03, 38.25], [2.04, 9.5, 35.75], [4.08, 7.11, 35.75], [4.08, 3.62, 35.88], [2.04, 5.33, 35.88], [4.08, 9.19, 35.72], [2.04, 7.41, 35.72], [4.08, 5.59, 33.57], [2.04, 11.02, 33.57], [2.04, 7.46, 33.57], [4.08, 9.15, 33.57], [2.04, 5.39, 33.72], [4.07, 11.21, 33.72], [2.04, 9.44, 31.47], [4.08, 7.17, 31.44], [4.08, 3.64, 31.48], [2.04, 5.35, 31.49], [4.08, 9.21, 31.34], [2.04, 7.4, 31.3], [0.0, 5.62, 29.21], [2.04, 10.94, 29.31], [2.04, 7.44, 29.16], [0.0, 9.16, 29.14], [2.04, 5.37, 29.3], [4.07, 11.24, 29.32], [2.04, 9.28, 27.16], [0.0, 7.31, 27.11], [4.08, 3.91, 26.43], [2.04, 5.24, 27.2], [4.07, 9.46, 26.93], [2.04, 7.23, 26.8]], "relaxed_positions_A": [[2.04, 13.37, 6.55], [0.0, 6.89, 7.11], [4.08, 14.32, 6.93], [4.08, 10.72, 7.0], [2.04, 7.88, 7.64], [4.08, 4.81, 8.23], [2.04, 13.55, 8.77], [2.04, 5.85, 8.8], [2.03, 2.08, 8.74], [4.08, 14.63, 9.32], [2.04, 11.44, 9.9], [0.0, 4.84, 10.54], [4.08, 12.51, 10.51], [4.08, 8.65, 10.49], [2.04, 5.85, 11.2], [4.08, 2.71, 11.61], [2.04, 11.43, 12.26], [2.04, 3.77, 12.26], [2.04, 15.26, 12.26], [0.0, 12.43, 12.89], [2.04, 9.34, 13.36], [4.08, 2.68, 13.99], [4.08, 10.34, 13.99], [4.08, 6.51, 13.99], [2.04, 3.68, 14.62], [4.08, 0.6, 15.09], [2.04, 9.26, 15.71], [2.04, 1.6, 15.71], [2.04, 13.09, 15.71], [0.0, 10.26, 16.34], [2.04, 7.17, 16.81], [4.08, 0.51, 17.44], [4.08, 8.17, 17.44], [4.08, 4.34, 17.44], [2.04, 1.51, 18.07], [4.08, 13.75, 18.54], [2.04, 7.09, 19.17], [2.04, 14.75, 19.17], [2.04, 10.92, 19.17], [4.08, 8.11, 19.83], [2.04, 5.07, 20.38], [-0.0, 13.65, 20.87], [4.08, 6.04, 21.02], [4.08, 2.25, 20.96], [2.04, 14.67, 21.45], [-0.0, 11.5, 22.01], [2.04, 5.06, 22.82], [2.04, 12.54, 22.45], [2.04, 8.76, 22.62], [-0.0, 6.12, 23.39], [2.04, 2.92, 23.77], [0.0, 11.83, 24.45], [0.0, 3.85, 24.5], [-0.0, 0.28, 24.23], [2.04, 13.18, 24.67], [4.08, 12.78, 37.96], [2.04, 3.16, 37.96], [2.04, 14.84, 37.81], [4.08, 1.1, 37.81], [2.04, 12.9, 38.31], [4.08, 3.04, 38.31], [2.04, 1.51, 35.81], [4.08, 14.44, 35.81], [4.08, 10.95, 35.94], [2.04, 12.65, 35.94], [4.08, 1.2, 35.78], [2.04, 14.74, 35.78], [4.08, 12.92, 33.63], [2.04, 3.03, 33.63], [2.04, 14.79, 33.64], [4.08, 1.16, 33.63], [2.04, 12.72, 33.78], [4.08, 3.22, 33.78], [2.04, 1.46, 31.49], [4.08, 14.52, 31.46], [4.08, 10.95, 31.56], [2.04, 12.7, 31.55], [4.08, 1.24, 31.47], [2.04, 14.75, 31.37], [-0.0, 12.79, 29.38], [2.04, 3.06, 29.45], [2.04, 14.9, 29.17], [4.08, 1.25, 29.24], [2.04, 12.85, 29.36], [4.08, 3.29, 29.39], [2.04, 1.57, 27.26], [-0.0, 14.82, 27.18], [4.08, 11.12, 26.26], [2.04, 12.21, 27.32], [4.08, 1.69, 27.14], [2.04, 14.57, 27.08], [4.08, 5.11, 37.96], [2.04, 10.82, 37.96], [2.04, 7.18, 37.81], [4.08, 8.76, 37.81], [2.04, 5.24, 38.31], [4.08, 10.7, 38.31], [2.04, 9.17, 35.81], [4.08, 6.78, 35.81], [4.08, 3.29, 35.94], [2.04, 4.99, 35.94], [4.08, 8.86, 35.78], [2.04, 7.08, 35.78], [4.08, 5.26, 33.63], [2.04, 10.69, 33.63], [2.04, 7.13, 33.64], [4.08, 8.82, 33.63], [2.04, 5.06, 33.78], [4.08, 10.88, 33.78], [2.04, 9.07, 31.58], [4.08, 6.84, 31.36], [4.08, 3.31, 31.47], [2.04, 5.02, 31.57], [4.08, 8.88, 31.4], [2.04, 7.06, 31.38], [0.0, 5.32, 29.1], [2.04, 10.75, 29.5], [2.04, 7.15, 29.27], [0.0, 8.78, 29.16], [2.04, 5.11, 29.27], [4.08, 10.76, 29.54], [2.04, 9.11, 27.22], [0.0, 7.08, 27.01], [4.08, 3.69, 26.46], [2.04, 5.14, 27.18], [4.08, 9.21, 26.99], [2.04, 7.06, 26.45]], "largest_force_eV_per_A": 0.063}, "notes_on_the_results": {"warnings": ["The crystals have begun to react or mix, and the values include that. These atoms have lost at least half of their shortest bonds to their own crystal, and are bonded to the other: 2 Mo of Mo₂N (from N to O)."]}, "run_times": ["structure search with the learned potential PET-MAD and D3 (127 atoms): 277 s on 16 vCPUs (AMD EPYC).", "r²SCAN+rVV10 potentials and edges of a bulk crystal in our DFT code (5 atoms): 6 s on 16 vCPUs (AMD EPYC).", "HSE06 band edges of a bulk crystal in our DFT code (5 atoms): 37 s on 16 vCPUs (Intel Xeon).", "r²SCAN+rVV10 relaxation of a slab in our DFT code, 4 runs (55 to 127 atoms): 115 to 1,907 s each on 16 vCPUs (AMD EPYC).", "r²SCAN+rVV10 single point of a slab in our DFT code, 3 runs (55 to 127 atoms): 44 to 254 s each on 16 vCPUs (AMD EPYC)."]}